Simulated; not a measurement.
{"formula": "La2SiAt2", "space_group": "P-3m1", "property": "effective masses", "method": {"name": "r²SCAN+rVV10 without spin–orbit coupling or phonons, as the bare bands' conductivity masses, averaged over each edge's carriers at 300 K", "program": "The DFT code and BoltzTraP2 26.3.1"}, "notes": ["A carrier's mass is the harmonic mean over directions.", "The distance to the next band is the least at one k-point, among the states within 0.1 eV of the edge.", "Spin–orbit coupling on its heavy atoms can change the masses markedly.", "Spin–orbit coupling splits a degenerate valence top, and can make the holes' density-of-states mass lighter.", "The remaining notes are on the crystal's structure and ground state.", "Nearly all the compounds of At from which the hull is built are copies of like elements' compounds, so a missing competing phase is likelier than usual.", "Spin–orbit coupling, left out unless a result names it, is strong in At. In our r²SCAN tests it raised four astatides' formation energies by 0.2 eV per At atom, lowered KAtF₄'s by as much, and narrowed the astatides' gaps by up to 0.9 eV.", "The ground state's two gaps alone don't show whether spin–orbit coupling has inverted the bands.", "With spin–orbit coupling a gap in r²SCAN+rVV10 is usually too narrow, unless the bands are inverted, so it needn't be nearer the real one than the gap without."], "caution": "Some of these results are doubtful; see the notes after them.", "structure": {"cell": {"a": 4.482, "c": 11.177}, "sites": [["La", "2d", "1/3", "2/3", 0.1494], ["Si", "1a", 0, 0, 0], ["At", "2d", "1/3", "2/3", 0.6548]], "relaxed_in": "r²SCAN+rVV10", "starting_structure": "a guess, made by putting other elements into another crystal's structure, with its cell estimated from like compounds, by learned potentials and a fit to DFT's volumes"}, "values": {"electron_mass_mₑ": 0.4, "electron_masses_by_direction_mₑ": {"in the ab plane": 0.29, "along c": 1.5}, "electron_density_of_states_mass_mₑ": 1.2, "effective_density_of_conduction_states_at_300_K_per_cm3": 3.5e+19, "conduction_bottom_at": "M", "distance_to_the_next_conduction_band_eV": 1.73, "hole_mass_mₑ": 1.1, "hole_masses_by_direction_mₑ": {"in the ab plane": 0.78, "along c": 10}, "hole_density_of_states_mass_mₑ": 4.9, "effective_density_of_valence_states_at_300_K_per_cm3": 2.7e+20, "valence_top_at": "Γ", "distance_to_the_next_valence_band_eV": 0.0}, "ground_state": {"method": "r²SCAN+rVV10", "program": "dft", "energy_above_hull_meV_per_atom": 7, "magnetic_order": "none"}, "notes_on_the_results": {"notes": ["Two bands meet at the valence top, to within 5 meV.", "Spin–orbit coupling may invert these bands, which would make these masses false.", "The remaining notes are on the crystal's structure and ground state.", "In r²SCAN+rVV10, a gap as narrow as this crystal's is often half the real one, or less."], "on_the_method": {"known_error": "Spin–orbit coupling takes much of this crystal's gap, so these masses can be far off, which our tests don't cover."}}, "run_times": {"this_property": ["r²SCAN+rVV10 single point with band energies (5 atoms, 144 k-points, bands at 31 k-points): 10 s on 4 vCPUs (AMD EPYC).", "r²SCAN+rVV10 single point with band energies, 5 runs (5 atoms, 144 k-points): from 8 s (bands at 184 k-points) to 26 s (bands at 320 k-points) on 16 vCPUs, summing to 68 s.", "BoltzTraP2, band interpolation and Boltzmann transport (5 atoms, 4 bands, 688 irreducible k-points): 22 s on 4 vCPUs (AMD EPYC).", "Together these used 20 vCPU-minutes."]}}